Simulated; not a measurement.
{"subject": "Segregation of P to the Σ9 (221)[1-10] symmetric tilt boundary of Ir (fcc)", "series": ["Guests at the Σ9 (221)[1-10] symmetric tilt boundary of Ir (fcc), in which the guest changes", "P at the grain boundaries of Ir (fcc), in which the boundary changes", "P at the Σ9 (221)[1-10] symmetric tilt boundary of fcc metals, in which the host changes"], "method": "Plane-wave PAW r²SCAN, at a cutoff of 570 eV, with no spin–orbit coupling, zero-point energy or entropy. The periodic cell has 152 sites and one guest for every 0.89 nm² of the boundary, 9.8 Å from its images. Its size is fixed, and its second boundary, whose atoms are held, is 12.5 Å away. The learned potential PET-MAD proposed forms at the boundary from 56 starts. r²SCAN relaxed 7 of those forms, mostly the likeliest to be lowest. The perfect crystal, in a cell of 108 sites, was searched likewise. The starts had the guest both on sites and in holes, and an atom that it replaces goes to the perfect crystal. A guest beside a vacancy wasn't tried, and a large one may lie lower there. Relaxations ran to 0.015 eV/Å, looser than the program's default, on 4 k-points with a Gaussian smearing of 0.25 eV. Each energy is a single point on 28 k-points, at a smearing of 0.15 eV, with a search for lower electronic states, extrapolated to no smearing. In those the program solves a few k-points and interpolates to the rest, which isn't its default, and the search's trials take a coarser mesh. The other cells' meshes are about as dense. The other methods are such single points on r²SCAN's lowest structures, scaled to their own volume of Ir: PBEsol (330 eV, lengths × 0.9959) and RPBE (330 eV, lengths × 1.011). Neighbours are an element's atoms up to 1.25 times as far as its nearest. A segregation energy is a form's energy less that of the guest's lowest form in the perfect crystal, so a negative one means that the boundary binds it. Whether the guest would dissolve or precipitate isn't tested.", "known_errors": "In our tests on 14 cases in metals, twice the area moved the lowest segregation energy by 0.04 eV on average (6% of the mean size, and at most 0.20 eV), and the change in the work of separation by 0.05 eV on average (5% of the mean size, and at most 0.39 eV). Harder searches on other potentials found a form over 0.05 eV lower, in the bulk or at the boundary, in none of 40 random cases, and on the faces in 1 of 40.", "lab_check": "This sort missed its lab check, of segregation energies in metals. Differences between guests' enthalpies in one metal were off by 0.43 eV, or 139% of their measured size. The median of three of our higher-energy boundaries stood for a polycrystal. Ours is the lowest site's energy at 0 K, while a measurement is made hot, and averages over many sites.", "clean_boundary": {"method": "r²SCAN", "crystal": "fcc", "sigma": 9, "disorientation_deg": 38.94, "energy_J_m2": 1.286, "excess_volume_A": 0.3, "work_of_separation_J_m2": 4.45, "roomiest_hole_radius_A": 2.12, "roomiest_hole_radius_in_the_bulk_A": 1.92, "repeat_in_coincidence_cells": 1, "found_by": "A search of 1,811 trials on interatomic potentials, ranked by the learned PET-MAD, varied the grains' slide, the boundary's number of atoms and its repeat, at the crystal's composition. r²SCAN relaxed the lowest candidates, and this is the lowest of those that ended soundly, or the simplest that ties with it."}, "in_the_perfect_crystal": [{"form": "in place of Ir", "r²SCAN": {"site_without_the_guest": {"neighbours": "12 Ir at a mean 2.72 Å", "Voronoi_volume_A3": 14.2}, "guest_off_that_site_A": 0.43, "guest_to_neighbours_A": {"Ir": [2.42, 2.43, 2.44, 2.45, 2.72, 2.74, 2.75, 2.76]}, "guest_Voronoi_volume_A3": 14.0, "largest_move_of_the_host_A": 0.03, "guest_Bader_charge_e": 0.17}}, {"form": "interstitial", "r²SCAN": {"nearest_site_of_the_clean_cell_A": 1.92, "guest_to_neighbours_A": {"Ir": [2.18, 2.18, 2.18, 2.18, 2.18, 2.18]}, "guest_Voronoi_volume_A3": 10.3, "largest_move_of_the_host_A": 0.26, "guest_Bader_charge_e": 0.82, "above_the_lowest_eV": 1.87}}], "at_the_boundary": [{"form": "interstitial, 0.5 Å from the plane", "such_places_per_nm2": 9.02, "r²SCAN": {"nearest_site_of_the_clean_cell_A": 2.09, "guest_to_neighbours_A": {"Ir": [2.2, 2.26, 2.26, 2.32, 2.43, 2.43, 2.64, 2.64]}, "guest_Voronoi_volume_A3": 11.7, "largest_move_of_the_host_A": 0.18, "guest_Bader_charge_e": 0.34, "segregation_energy_eV": -2.12}}, {"form": "in place of Ir, on the plane", "such_places_per_nm2": 9.02, "r²SCAN": {"site_without_the_guest": {"neighbours": "10 Ir at a mean 2.67 Å", "Voronoi_volume_A3": 14.9}, "guest_off_that_site_A": 0.85, "guest_to_neighbours_A": {"Ir": [2.26, 2.29, 2.29, 2.31, 2.31]}, "guest_Voronoi_volume_A3": 13.2, "largest_move_of_the_host_A": 1.21, "guest_Bader_charge_e": 0.32, "segregation_energy_eV": -1.52}}, {"form": "interstitial, 0.9 Å from the plane", "such_places_per_nm2": 9.02, "r²SCAN": {"nearest_site_of_the_clean_cell_A": 1.92, "guest_to_neighbours_A": {"Ir": [2.17, 2.18, 2.23, 2.24, 2.24]}, "guest_Voronoi_volume_A3": 12.7, "largest_move_of_the_host_A": 0.34, "guest_Bader_charge_e": 0.59, "segregation_energy_eV": -1.48}}, {"form": "in place of Ir, 0.9 Å from the plane", "such_places_per_nm2": 9.02, "r²SCAN": {"site_without_the_guest": {"neighbours": "11 Ir at a mean 2.72 Å", "Voronoi_volume_A3": 15.1}, "guest_off_that_site_A": 1.32, "guest_to_neighbours_A": {"Ir": [2.27, 2.32, 2.32, 2.43, 2.43, 2.65]}, "guest_Voronoi_volume_A3": 15.1, "largest_move_of_the_host_A": 0.09, "guest_Bader_charge_e": 0.3, "segregation_energy_eV": -1.45}}, {"form": "in place of Ir, 1.2 Å from the plane (the roomiest site)", "such_places_per_nm2": 9.02, "r²SCAN": {"site_without_the_guest": {"neighbours": "10 Ir at a mean 2.68 Å", "Voronoi_volume_A3": 15.4}, "guest_off_that_site_A": 0.38, "guest_to_neighbours_A": {"Ir": [2.33, 2.33, 2.4, 2.6, 2.61, 2.81, 2.83]}, "guest_Voronoi_volume_A3": 14.8, "largest_move_of_the_host_A": 0.33, "guest_Bader_charge_e": 0.21, "segregation_energy_eV": -1.38}}, {"form": "in place of Ir, 3.2 Å from the plane", "such_places_per_nm2": 9.02, "r²SCAN": {"site_without_the_guest": {"neighbours": "12 Ir at a mean 2.72 Å", "Voronoi_volume_A3": 14.2}, "guest_off_that_site_A": 0.79, "guest_to_neighbours_A": {"Ir": [2.35, 2.36, 2.36, 2.4, 2.4, 2.84, 2.85]}, "guest_Voronoi_volume_A3": 14.1, "largest_move_of_the_host_A": 0.27, "guest_Bader_charge_e": 0.25, "segregation_energy_eV": -0.59}}, {"form": "in place of Ir, 3.0 Å from the plane (the tightest site)", "such_places_per_nm2": 9.02, "r²SCAN": {"site_without_the_guest": {"neighbours": "12 Ir at a mean 2.71 Å", "Voronoi_volume_A3": 14.0}, "guest_off_that_site_A": 0.4, "guest_to_neighbours_A": {"Ir": [2.32, 2.48, 2.48, 2.51, 2.52, 2.76, 2.77]}, "guest_Voronoi_volume_A3": 13.9, "largest_move_of_the_host_A": 0.08, "guest_Bader_charge_e": 0.16, "segregation_energy_eV": -0.18}}], "lowest_form": {"segregation_energy_eV": {"r²SCAN": -2.12, "PBEsol": -2.01, "RPBE": -1.92}, "agreement": "The methods agree on the sign. In r²SCAN, PBEsol and RPBE the boundary binds the guest. They span 0.20 eV, or 9% of the largest."}, "cohesion": {"method": "The cell is parted at the weakest cut that was found for the clean boundary (others may be as weak) by 13 Å of vacuum, with a dipole correction, and relaxed. The change in the work of separation is the guest's energy on the faces less that in its lowest form at the boundary (Rice and Wang's measure), so a positive one strengthens it and a negative one embrittles it. This is ideal brittle parting, with no plasticity, and it matters only as far as the guest gathers there. r²SCAN relaxed 4 of the potential's forms on the faces.", "lab_check": "This sort passed its lab check, of the sign of a guest's effect on cohesion in metals. Most of those measurements are loose, and the size of the change is unchecked.", "with_the_guest_in_its_lowest_form_on_or_just_under_either_face": {"form": "added, 1.5 Å beyond the outermost plane of a face", "r²SCAN": {"guest_to_neighbours_A": {"Ir": [2.29, 2.3, 2.31]}, "largest_move_of_the_host_A": 0.13, "guest_Bader_charge_e": 0.13, "change_in_work_function_eV": 0.07, "segregation_energy_eV": -3.65}, "change_in_work_of_separation_eV_per_guest": {"r²SCAN": -1.53, "PBEsol": -1.46, "RPBE": -1.47}, "at_this_coverage": {"r²SCAN": {"J_m2": -0.28, "percent_of_the_clean_work": -6.2}}, "agreement": "The methods agree on the sign. In r²SCAN, PBEsol and RPBE it lowers the work of separation of the boundary. They span 0.07 eV, or 5% of the largest.", "on_another_form": "In PBEsol the change is that of another of r²SCAN's forms there, which lies lower in that method."}, "with_the_guest_left_where_that_cut_finds_it": {"form": "added, 0.4 Å beyond the outermost plane of a face", "r²SCAN": {"guest_to_neighbours_A": {"Ir": [2.3, 2.49, 2.51, 2.55, 2.57]}, "largest_move_of_the_host_A": 0.14, "guest_Bader_charge_e": 0.02, "change_in_work_function_eV": 0.08, "segregation_energy_eV": -3.55}, "change_in_work_of_separation_eV_per_guest": {"r²SCAN": -1.43, "PBEsol": -1.46, "RPBE": -1.31}, "at_this_coverage": {"r²SCAN": {"J_m2": -0.26, "percent_of_the_clean_work": -5.8}}, "agreement": "The methods agree on the sign. In r²SCAN, PBEsol and RPBE it lowers the work of this parting, which isn't the easiest. They span 0.15 eV, or 10% of the largest."}}, "structure": {"about": "The lowest form at the boundary, relaxed in r²SCAN, in Å, from the guest outwards. The boundary is normal to z.", "cell": [[5.438, 8.156, 0.0], [-5.438, 8.156, 0.0], [0.0, 0.0, 24.958]], "atoms": "P 0.00 0.00 0.00; Ir 0.00 -0.83 -2.04; Ir -1.43 -0.32 1.72; Ir 1.43 -0.32 1.72; Ir 0.00 2.07 1.05; Ir -1.38 1.50 -1.31; Ir 1.39 1.50 -1.31; Ir -1.38 -2.25 -0.07; Ir 1.38 -2.25 -0.07; Ir 0.00 -2.62 2.23; Ir -2.74 -0.79 -1.97; Ir 2.75 -0.79 -1.97; Ir -2.74 1.92 1.03; Ir 2.74 1.92 1.03; Ir 0.00 1.06 3.59; Ir 0.00 3.83 -0.74; Ir -1.36 0.58 -3.89; Ir 1.37 0.57 -3.89; Ir -1.36 -3.05 -2.64; Ir 1.37 -3.05 -2.64; Ir 0.00 2.85 -3.25; Ir -2.72 -2.61 2.21; Ir 2.72 -2.61 2.21; Ir -4.08 -0.28 1.64; Ir 4.09 -0.28 1.64; Ir 0.00 -4.39 -0.74; Ir -4.07 1.44 -1.26; Ir 4.08 1.44 -1.26; Ir -1.35 -1.23 4.20; Ir 1.36 -1.23 4.20; Ir -2.72 1.06 3.55; Ir 2.72 1.06 3.55; Ir -1.37 3.32 2.90; Ir 1.37 3.32 2.90; Ir -2.71 3.76 -0.75; Ir 2.72 3.76 -0.75; Ir 0.00 -1.71 -4.59; Ir -2.73 2.84 -3.26; Ir 2.73 2.84 -3.26; Ir -2.72 -1.68 -4.54; Ir 2.72 -1.68 -4.54; Ir -4.08 0.58 -3.86; Ir 4.08 0.58 -3.86; Ir -1.36 -4.84 2.89; Ir 1.36 -4.84 2.89; Ir -1.36 5.12 -2.62; Ir 1.37 5.12 -2.61; Ir 0.00 -3.48 4.79; Ir -4.08 -1.22 4.16; Ir 4.08 -1.22 4.16; Ir 0.00 5.55 2.20; Ir 0.00 0.12 6.10; Ir 0.00 1.95 -5.80; Ir -1.36 5.97 -0.08; Ir 1.37 5.97 -0.08; Ir -1.36 2.41 5.46; Ir 1.37 2.41 5.46; Ir 0.00 -5.33 -3.24; Ir 0.00 -6.25 1.01; Ir -2.71 -3.48 4.80; Ir 2.72 -3.48 4.79; Ir -1.36 -0.30 -6.44; Ir 1.36 -0.30 -6.44; Ir -1.35 -3.97 -5.17; Ir 1.36 -3.97 -5.17; Ir -2.72 0.12 6.09; Ir 2.72 0.12 6.09; Ir -2.72 1.94 -5.80; Ir 2.72 1.94 -5.80; Ir 0.00 4.68 4.79; Ir -1.36 4.19 -5.16; Ir 1.36 4.19 -5.16; Ir -1.36 -2.12 6.74; Ir 1.36 -2.12 6.74; Ir 0.00 -2.60 -7.09; Ir -4.08 -0.30 -6.43; Ir 4.08 -0.30 -6.43; Ir 0.00 7.38 -1.94; Ir 0.00 6.48 -4.53; Ir 0.00 -7.10 3.54; Ir -2.72 -2.59 -7.06; Ir 2.72 -2.59 -7.06; Ir -1.35 -5.74 5.47; Ir 1.36 -5.74 5.47; Ir -1.36 1.50 7.98; Ir 1.36 1.50 7.98; Ir 0.00 3.79 7.35; Ir 0.00 1.05 -8.35; Ir 0.00 -6.21 -5.80; Ir -1.36 3.30 -7.72; Ir 1.36 3.30 -7.72; Ir 0.00 -4.37 7.36; Ir 0.00 -0.76 8.65; Ir -2.72 3.79 7.36; Ir 2.72 3.79 7.36; Ir -2.72 1.05 -8.35; Ir 2.72 1.05 -8.35; Ir 0.00 5.57 -7.05; Ir -4.08 1.50 7.98; Ir 4.08 1.50 7.98; Ir -2.72 -0.76 8.65; Ir 2.72 -0.76 8.65; Ir -1.36 6.03 6.72; Ir 1.36 6.03 6.72; Ir -1.36 -1.22 -8.97; Ir 1.36 -1.22 -8.97; Ir -1.36 -4.86 -7.73; Ir 1.36 -4.86 -7.73; Ir -1.36 -3.02 9.28; Ir 1.36 -3.02 9.28; Ir -4.08 -1.22 -8.97; Ir 4.08 -1.22 -8.97; Ir 0.00 -8.03 6.08; Ir 0.00 -3.49 -9.63; Ir 0.00 2.86 9.89; Ir -2.72 -3.49 -9.63; Ir 2.72 -3.49 -9.63; Ir -2.72 2.86 9.89; Ir -1.36 0.60 10.55; Ir 2.72 2.86 9.89; Ir 1.36 0.59 10.55; Ir -1.36 2.45 -10.30; Ir 1.36 2.45 -10.30; Ir -1.36 5.14 9.27; Ir 1.36 5.13 9.27; Ir 0.00 4.67 -9.62; Ir 0.00 0.11 -10.85; Ir 0.00 -7.11 -8.35; Ir -2.72 0.11 -10.85; Ir 2.72 0.11 -10.85; Ir 0.00 -5.30 9.90; Ir -4.08 0.59 10.55; Ir 4.08 0.59 10.55; Ir 0.00 -1.63 11.22; Ir 0.00 7.39 8.65; Ir -2.72 -1.63 11.22; Ir 2.72 -1.63 11.22; Ir -1.36 -2.07 -11.47; Ir 1.36 -2.07 -11.47; Ir -1.36 -5.71 -10.30; Ir 1.36 -5.71 -10.30; Ir -1.36 -3.97 11.77; Ir 1.36 -3.97 11.77; Ir 0.00 2.01 12.40; Ir -1.36 4.19 11.77; Ir 1.36 4.19 11.77; Ir -2.72 2.01 12.40; Ir 2.72 2.01 12.40; Ir 0.00 6.53 11.22; Ir -1.36 6.09 -11.47; Ir 1.36 6.09 -11.47; Ir 0.00 -8.04 -10.85; Ir 0.00 -6.15 12.40"}, "run_times": ["relaxations with the learned potential PET-MAD, which propose the guest's sites, 3 runs (108 to 152 atoms): 128 to 391 s each on 16 vCPUs (AMD EPYC, Intel Xeon).", "r²SCAN relaxation, 3 runs (108 to 109 atoms): 135 to 470 s each on 8 vCPUs (AMD EPYC).", "r²SCAN single point, with a search for lower electronic states, in the DFT code, 9 runs (108 to 153 atoms): 302 to 2,218 s each on 16 vCPUs (AMD EPYC, Intel Xeon).", "r²SCAN single point, with a search for lower electronic states, in the DFT code, 6 runs (108 to 153 atoms): 38 to 85 s each on one H200.", "PBEsol stresses of the perfect crystal, for its lattice, in the DFT code (1 atoms): 5 s on 16 vCPUs (AMD EPYC).", "PBEsol single point, with a search for lower electronic states, in the DFT code, 2 runs (108 atoms): 139 to 197 s each on 8 vCPUs (AMD EPYC).", "RPBE stresses of the perfect crystal, for its lattice, in the DFT code (1 atoms): 5 s on 16 vCPUs (AMD EPYC).", "RPBE single point, with a search for lower electronic states, in the DFT code, 2 runs (108 atoms): 145 to 190 s each on 8 vCPUs (AMD EPYC).", "r²SCAN relaxation, 15 runs (152 to 153 atoms): 13 to 22 s each on one H200.", "r²SCAN relaxation (152 atoms): 307 s on 16 vCPUs (AMD EPYC).", "PBEsol single point, with a search for lower electronic states, in the DFT code, 5 runs (152 to 153 atoms): 21 to 31 s each on one H200.", "RPBE single point, with a search for lower electronic states, in the DFT code, 5 runs (152 to 153 atoms): 23 to 31 s each on one H200."]}